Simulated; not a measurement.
{"formula": "MgIrSi2", "space_group": "Cmcm", "property": "plasma frequency and Fermi velocity", "method": {"name": "r²SCAN", "program": "The DFT code and BoltzTraP2 26.3.1", "known_error": "In our tests on 28 metals, its plasma frequencies missed the measured ones by 13% in the median and were mostly too high, most of all in the magnets Fe and FeSn, at 1.7 and 2.6 times the measured."}, "notes": ["BoltzTraP2 interpolated the bands from 303 irreducible k-points. The sums over the Fermi surface are at 300 K, without spin–orbit coupling. The plasma frequency is Drude's, unscreened. All electrons are taken to have one mean free path λ, which isn't calculated. Correlations that make electrons heavier are left out."], "structure": {"cell": {"a": 3.788, "b": 9.012, "c": 7.154}, "sites": [["Mg", "4c", 0, 0.0716, 0.25], ["Ir", "4c", 0, 0.7872, 0.25], ["Si", "8f", 0, 0.3584, 0.0426]], "relaxed_in": "r²SCAN", "starting_structure": "a guess, made by putting other elements into a known structure and scaling its cell"}, "values": {"plasma_frequency_eV": 4.6, "rms_fermi_velocity_1e5_m_per_s": 6.94, "resistivity_times_mean_free_path_1e-16_ohm_m2": 17.3, "lowest_plasma_frequency_eV": 3.87, "highest_plasma_frequency_eV": 5.28, "resistivity_times_mean_free_path_along_best_axis_1e-16_ohm_m2": 14.1, "resistivity_times_mean_free_path_along_worst_axis_1e-16_ohm_m2": 23.3}, "ground_state": {"method": "r²SCAN", "program": "dft", "energy_above_hull_meV_per_atom": 11, "magnetic_order": "none"}, "notes_on_the_results": {"notes": ["The plasma frequency is 5.28 eV along a, 4.54 along c and 3.87 along b, with a root mean square of 4.60. On their own k-mesh, these sums have 0.26 states per eV and atom at the Fermi level.", "The resistivity times λ is 14.1 × 10⁻¹⁶ Ω m² along a, 16.8 along c and 23.3 along b, with a harmonic mean of 17.3."]}, "run_times": {"this_property": ["r²SCAN single point with band energies (8 atoms, 432 k-points, bands at 120 k-points): 12 s on 4 vCPUs (AMD EPYC).", "r²SCAN single point with band energies, 2 runs (8 atoms, 432 k-points): 8 s (bands at 303 k-points) and 9 s (bands at 320 k-points) on 16 vCPUs (AMD EPYC).", "BoltzTraP2, band interpolation and Boltzmann transport, 2 runs (8 atoms, 4 bands): 10 s (120 irreducible k-points) and 11 s (303 irreducible k-points) on 4 vCPUs (AMD EPYC).", "Together these used 6.7 vCPU-minutes."]}}